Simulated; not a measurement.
{"formula": "Gd5YN6", "space_group": "C2/m", "property": "band gap", "method": {"name": "HSE06, without phonons or spin–orbit coupling", "program": "dft", "known_error": "In our tests on 27 semiconductors to which it gave under 1 eV, HSE06 missed the measured gap by 0.2 eV on average."}, "notes": ["The least direct gap is taken within one spin.", "HSE06 with spin–orbit coupling isn't set up here for magnets.", "Coordinates of k are in the reciprocal axes of the conventional cell.", "The remaining notes are on the crystal's structure and ground state.", "r²SCAN can choose the wrong magnetic order in a metal."], "caution": "The crystal's structure or ground state is in some doubt; see the notes after the results.", "structure": {"cell": {"a": 6.077, "b": 10.525, "c": 6.076, "beta": 109.47}, "sites": [["Gd", "2a", 0, 0, 0], ["Gd", "4g", 0, 0.3336, 0], ["Gd", "4h", 0, 0.1667, 0.5], ["Y", "2d", 0, 0.5, 0.5], ["N", "4i", 0.2519, 0, 0.7489], ["N", "8j", 0.2485, 0.3345, 0.7488]], "relaxed_in": "r²SCAN", "starting_structure": "a guess, made by putting other elements into another crystal's structure, and relaxing or resizing it with learned potentials"}, "values": {"band_gap_eV": 0.14, "gap_type": "indirect", "valence_top_at": "Γ", "conduction_bottom_at": "zone-boundary point k = (0.5, 0.5, −0.5)", "least_direct_gap_eV": 0.62, "least_direct_gap_at": "zone-boundary point k = (0.5, 0.5, −0.5)", "band_gap_with_spin_orbit_eV": null}, "ground_state": {"method": "r²SCAN", "program": "dft", "energy_above_hull_meV_per_atom": 2, "band_gap_eV": 0.0, "magnetic_order": "ferromagnetic"}, "notes_on_the_results": {"notes": ["Both edges belong to the majority spin.", "The remaining notes are on the crystal's structure and ground state.", "The gap depends on the magnetic order: on the k-points of the final runs in r²SCAN, an order with opposed spins at +4.9 meV per Gd has a gap of about 0.4 eV, where the given order has none.", "The ground state's bands, in r²SCAN, touch or overlap only slightly, and that functional can close a real gap."]}, "run_times": {"this_property": ["HSE06 single point with band energies, 3 runs (12 atoms, 100 k-points, spin-polarised): from 1.7 min (bands at 5 k-points) to 1.9 min (bands at 8 k-points) on 16 vCPUs (Intel Xeon), summing to 5.3 min.", "PBEsol+U single point, 2 runs (12 atoms, 18 k-points, spin-polarised): 10 to 16 s each on 4 vCPUs (Intel Xeon).", "PBEsol+U search for the lowest filling of the orbitals (12 atoms, 18 k-points, spin-polarised, light settings): 47 s on 4 vCPUs (Intel Xeon).", "Together these used 90 vCPU-minutes."]}}